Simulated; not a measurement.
{"formula": "Y2Mg3Ag9", "space_group": "C222", "property": "orbital make-up of the electronic states", "method": {"name": "r²SCAN, with Löwdin's projections of the states", "program": "our DFT code", "known_error": "In our tests on 61 crystals, our DFT code and VASP agreed within 0.05 eV on a centre and 1 point on a share nine times in ten, but another choice of orbitals often changes a share by 10 to 60% of itself, and typically moves a centre by 0.1 eV, or by 0.3 for an early metal's d and 0.7 for a metal's p."}, "notes": ["Our DFT code projects the states on free atoms' orbitals, made orthogonal by Löwdin's method, and our own script averages over energy, so counts and shares are approximate.", "A shell's centre is the mean energy of the middle 80% of its filled states, over all its element's atoms, and its marks are the means around their 10% and 90% points. Its count includes its share of the bonds, so a formally empty shell has one too.", "Energies are from the Fermi level, and states are counted down to −12 eV, or −17 for Y 4d. A shell may have gaps between its marks, so its centre is a mean and needn't be a level. Weight in a distant band can pull a mark far out, and the centre too.", "Densities of states are of both spins, and are converged to about 5%, except beside narrow peaks and in dips. Those at the Fermi level are averaged over about 0.1 eV, so beside a steep edge they take in its tail.", "The d shell of Y is wide enough to take in part of the neighbours' states, so its weight in the filled states and at the Fermi level can be too high."], "caution": "Some of these results are doubtful; see the notes after them.", "structure": {"cell": {"a": 5.45, "b": 10.015, "c": 10.014}, "sites": [["Y", "4k", 0.25, 0.25, 0.7484], ["Mg", "2a", 0, 0, 0], ["Mg", "2b", 0, 0.5, 0], ["Mg", "2c", 0.5, 0, 0.5], ["Ag", "2d", 0, 0, 0.5], ["Ag", "4k", 0.25, 0.25, 0.0532], ["Ag", "4k", 0.25, 0.25, 0.4441], ["Ag", "8l", 0.2497, 0.4456, 0.2489]], "relaxed_in": "r²SCAN", "starting_structure": "a guess, made by putting other elements into another crystal's structure, and relaxing or resizing it with learned potentials"}, "values": {"filled_shells": {"Y 4d": {"electrons_per_atom": 2.2, "centre_eV": -2.17, "lower_mark_eV": -5.8, "upper_mark_eV": -0.2}, "Ag 4d": {"electrons_per_atom": 9.8, "centre_eV": -5.15, "lower_mark_eV": -6.1, "upper_mark_eV": -4.0}}, "states_at_the_fermi_level_per_eV_per_atom": 0.48, "mean_states_per_eV_per_atom_in_ranges_from_the_fermi_level": {"−1.5 to 0 eV": 0.36, "−0.3 to 0 eV": 0.41, "0 to 0.3 eV": 0.51, "0 to 1.5 eV": 0.4}, "shares_at_the_fermi_level_percent": {"Y 4d": 38, "Ag 4d": 5, "the rest": 56}, "states_at_the_fermi_level_per_eV_per_atom_of_its_element": {"Y 4d": 1.29, "Ag 4d": 0.041}}, "ground_state": {"method": "r²SCAN", "program": "our DFT code", "energy_above_hull_meV_per_atom": 21, "magnetic_order": "none"}, "notes_on_the_results": {"notes": ["Within 1.5 eV of the Fermi level the density of states, per eV and atom and averaged over about 0.1 eV, is highest (0.52) at +0.15 eV. Within 1.5 eV of the Fermi level it is lowest (0.30) at −1.20 eV.", "The rest of the states lies in shells that aren't named, such as most elements' outer s, or in no orbital, as between the atoms. At the Fermi level it is so large that the named shells are a poor description. Most metals' empty p shells aren't projected on, so their neighbours' counts and shares take in part of that weight."]}, "run_times": {"this_property": ["Our DFT code, r²SCAN single point with density of states (14 atoms, 256 k-points, 1,372-point k-mesh for the density of states): 3.5 min on 16 vCPUs (Intel Xeon)."]}}